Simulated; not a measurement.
{"property": "nucleation of a metal on a surface: a small cluster, flat against heaped", "metal": "Ni", "atoms": 4, "substrate": "monolayer h-BN", "series": ["Ni clusters on monolayer h-BN, by the number of atoms", "Clusters of 4 atoms on monolayer h-BN, by the metal", "Clusters of 4 Ni atoms, by the substrate"], "slab": "It's one free-standing layer. Its cell has 50 atoms.", "method": "Plane-wave PAW DFT, with a dipole correction, a 2×2 k-mesh and 0.03 eV of Gaussian smearing, from which the energies are extrapolated to none. r²SCAN+rVV10 (cutoff 510 eV) chose the structures. PBEsol (510 eV) and rev-vdW-DF2 (510 eV) relaxed those again wherever they give a value, with no wider search. Each of these has its own lattice constant. HSE06+D3(BJ) (510 eV) gives single points on r²SCAN+rVV10's structures. In the DFT code each final energy had a search for lower electronic states with collinear spins, which doesn't try every magnetic order. There is no spin–orbit, zero-point or thermal term, and no vibrations were calculated. The free atom is in each method's lowest state, which needn't be the real atom's.", "search": "The learned potentials PET-MAD-S v1.6.0 and PET-OMat-S v1.0.0 (with D3) and a third one relaxed 450 random, grown and altered starts, and any that split or came within 4.3 Å of its periodic image was dropped. r²SCAN+rVV10 at 450 eV on a 1×1 k-mesh shifted off Γ began to relax 19 of their low structures, and went on with 8, of which 2 had the full settings. A potential also chose some of the relaxations' steps, but every structure here ends on DFT's own forces (at most 0.06 eV/Å, or 0.08 in the other relaxed methods).", "definitions": "A cluster is heaped if an atom sits on top of others, or stands over 1.2 Å above one and clearly further from the slab, so an upright one counts. Any other is called flat, and can be tilted, puckered or even three-dimensional. Either may be a saddle. One under which a bond of the slab has parted counts apart, as reacted. Reactions, alloying and defects weren't searched for. But for their difference, the energies are of the lower of flat and heaped, and a positive binding is a gain.", "known_errors": "This method missed our own marks against measurements. In r²SCAN+rVV10, dimers' binding on metals had a median error of 47% (0.09 eV; always guessing the measured median gives 34%), too strong in 6 of 14, with the right sign in 10 of 11 changes over 0.1 eV. Lone atoms' binding, nearly all on metals, had a median error of 26% (0.53 eV; always guessing the measured median gives 15%), too strong in 21 of 26, with the right sign in 48 of 62 changes over 0.1 eV. Whether the flat cluster of six is the lower gave the observed wetting in 50 of 59 pairs, and wrongly said 'wets' in 9 and 'does not wet' in 0, while guessing that metals alone are wetted gets 50. No nitride, silica or passivated face was among these. A search of twice the effort from another seed, on 25 random pairs of this sort, ended over 0.1 eV lower for 8 of 129 structures and as much higher for 1 (by at most 1.2 eV, or 11% of that one's binding against free atoms). It found 6 forms that the first hadn't, and missed 3. With a denser mesh (and a metal one layer thicker) or a wider sheet, the binding per atom of 12 clusters of four against free atoms moved by at most 0.09 eV (2%). Heaped less flat moved by at most 0.11 eV (10% of its mean size), but for one case whose new search missed the lowest heap, by 2.0 eV.", "doubts": ["Some of these results are doubtful; see the notes after them."], "energies_eV": {"heaped less flat, for the whole cluster (positive if flat is lower)": {"r²SCAN+rVV10": -1.07, "PBEsol": -1.49, "rev-vdW-DF2": -1.38, "HSE06+D3(BJ)": -0.25}, "binding per atom, against lone adatoms": {"r²SCAN+rVV10": 1.73, "PBEsol": 1.56, "rev-vdW-DF2": 1.5, "HSE06+D3(BJ)": 1.37}, "binding of the last atom, against a lone adatom": {"r²SCAN+rVV10": 2.49, "PBEsol": 2.64, "rev-vdW-DF2": 2.35}, "energy per atom over the bulk metal": {"r²SCAN+rVV10": 2.46, "PBEsol": 2.37, "rev-vdW-DF2": 2.24}, "binding per atom, against free atoms": {"r²SCAN+rVV10": 2.39, "PBEsol": 3.09, "rev-vdW-DF2": 2.64, "HSE06+D3(BJ)": 1.6}, "binding against two clusters, of 2 and 2 atoms": {"r²SCAN+rVV10": 2.87, "PBEsol": 3.8, "rev-vdW-DF2": 3.19, "HSE06+D3(BJ)": 1.61}}, "agreement_on_the_sign": {"heaped less flat, for the whole cluster (positive if flat is lower)": "all 4 methods agree", "binding per atom, against lone adatoms": "all 4 methods agree"}, "structures_in_r²SCAN+rVV10": {"surface_cell_ang": [[12.5, 0.0], [6.25, 10.82]], "flat": {"shape": "planar", "raised_atoms": 0, "distances_between_neighbours_ang": [2.17, 2.32, 2.32, 2.33, 2.33], "each_atom's_nearest_in_the_slab_ang": ["N 2.11, B 2.34", "N 2.21, B 2.31", "N 2.11, B 2.34", "N 2.15"], "heights_over_the_clean_slab's_highest_atom_but_H_ang": [2.27, 2.33, 2.27, 2.22], "largest_move_of_a_slab_atom_but_H_ang": 0.37, "bader_charge_e": 0.28, "atoms'_Hirshfeld_moments_muB": [0.9, 1.1, 0.9, 1.2], "moment_of_the_cell_muB": 4.0, "highest_filled_and_lowest_empty_level_on_the_mesh_from_the_vacuum_eV": [-4.32, -3.46], "binding_within_the_cluster_lifted_off_and_frozen_eV": 7.23, "binding_of_that_frozen_cluster_to_the_slab_eV": 1.26, "distance_to_its_periodic_image_ang": 9.2, "atoms_from_its_middle_ang": ["Ni -0.54 -0.94 -0.01", "Ni -1.78 1.03 0.06", "Ni 0.54 0.94 0.00", "Ni 1.78 -1.03 -0.05"], "nearest_slab_atoms_ang": ["N -0.72 -1.05 -2.10", "N 0.55 1.15 -2.10", "N 1.81 -1.04 -2.20", "N -1.98 1.15 -2.14", "B -0.72 0.42 -1.90", "B 0.55 -1.78 -2.10", "B 1.81 0.42 -2.10", "B 3.06 -1.76 -2.29", "B -1.97 -1.76 -2.21", "B 0.54 2.59 -2.21", "B -3.23 0.41 -2.25", "B -1.97 2.59 -2.24", "N 0.54 -3.21 -2.26", "N 3.05 1.14 -2.26", "N 3.04 -3.20 -2.31", "N 4.30 -1.03 -2.32"]}, "heaped": {"shape": "three-dimensional", "raised_atoms": 1, "distances_between_neighbours_ang": [2.24, 2.26, 2.27, 2.27, 2.27, 2.36], "each_atom's_nearest_in_the_slab_ang": ["N 2.00", "N 2.03", "N 2.00", "B 3.90"], "heights_over_the_clean_slab's_highest_atom_but_H_ang": [2.06, 2.14, 2.06, 3.91], "largest_move_of_a_slab_atom_but_H_ang": 0.23, "bader_charge_e": 0.34, "atoms'_Hirshfeld_moments_muB": [0.5, 0.8, 0.5, 0.4], "moment_of_the_cell_muB": 2.0, "highest_filled_and_lowest_empty_level_on_the_mesh_from_the_vacuum_eV": [-3.41, -2.93], "binding_within_the_cluster_lifted_off_and_frozen_eV": 7.54, "binding_of_that_frozen_cluster_to_the_slab_eV": 2.02, "distance_to_its_periodic_image_ang": 10.1, "atoms_from_its_middle_ang": ["Ni -0.05 1.34 -0.48", "Ni -1.13 -0.65 -0.40", "Ni 1.13 -0.71 -0.48", "Ni 0.05 0.03 1.37"], "nearest_slab_atoms_ang": ["N 1.16 -0.80 -2.48", "N -0.11 1.40 -2.47", "N -1.38 -0.79 -2.41", "B 1.16 0.67 -2.32", "B -1.38 0.68 -2.35", "B -0.10 -1.53 -2.35", "B 2.41 -1.52 -2.52", "B -0.11 2.85 -2.52", "B -2.63 -1.52 -2.48", "N 2.41 1.39 -2.48", "N 3.65 -0.78 -2.53", "N 1.15 3.55 -2.52", "N -0.11 -2.96 -2.51", "N -2.62 1.39 -2.51", "N 2.39 -2.96 -2.57", "N -1.37 3.56 -2.57"]}}, "states_in_HSE06+D3(BJ)": {"flat": {"moment_of_the_cell_muB": 2.0, "highest_filled_and_lowest_empty_level_on_the_mesh_from_the_vacuum_eV": [-4.15, -2.46]}, "heaped": {"moment_of_the_cell_muB": 2.0, "highest_filled_and_lowest_empty_level_on_the_mesh_from_the_vacuum_eV": [-3.72, -2.22]}, "clean slab": {"band_edges_from_the_vacuum_on_a_3x3_mesh_through_Gamma_eV": [-6.57, -0.9]}, "D3's_part_of_heaped_less_flat_which_can_jump_with_coordination_eV": 0.13}, "lone_adatom": {"binding_against_the_free_atom_eV": {"r²SCAN+rVV10": 0.66, "PBEsol": 1.53, "rev-vdW-DF2": 1.14, "HSE06+D3(BJ)": 0.23}, "in_r²SCAN+rVV10": {"each_atom's_nearest_in_the_slab_ang": ["N 1.87"], "heights_over_the_clean_slab's_highest_atom_but_H_ang": [1.89], "largest_move_of_a_slab_atom_but_H_ang": 0.09, "bader_charge_e": 0.14, "atoms'_Hirshfeld_moments_muB": [0.1], "moment_of_the_cell_muB": 0.0, "highest_filled_and_lowest_empty_level_on_the_mesh_from_the_vacuum_eV": [-3.86, -2.54]}}, "free_atom's_unpaired_electrons": {"r²SCAN+rVV10": 2.0, "PBEsol": 2.0, "rev-vdW-DF2": 2.0, "HSE06+D3(BJ)": 2.0}, "bulk_metal_cohesive_energy_eV": {"r²SCAN+rVV10": 4.85, "PBEsol": 5.46, "rev-vdW-DF2": 4.88}, "clean_slab_in_r²SCAN+rVV10": {"band_edges_from_the_vacuum_on_a_3x3_mesh_through_Gamma_eV": [-6.04, -0.84]}, "other_runs": "Those of the lone adatom, the clean slab and the other references are in this pair's record of two atoms, and each smaller cluster's in its own.", "notes_on_the_results": {"doubts": ["The program questioned the state or energy of the flat cluster in HSE06+D3(BJ) (unconfirmed_state) and the free atom in rev-vdW-DF2 (unconfirmed_state)."]}, "run_times": ["relaxations with a learned potential, and not DFT, 5 runs (54 atoms): 1 to 19 s each on one shared H100.", "search for a cluster's structures on the learned potential PET-MAD-S v1.6.0 (54 atoms): 183 s on 8 vCPUs (Intel Xeon).", "search for a cluster's structures on the learned potential PET-OMat-S v1.0.0 (54 atoms): 221 s on 8 vCPUs (Intel Xeon).", "r²SCAN+rVV10 points of a first look at a cluster, in the DFT code, 7 runs (54 atoms): 49 to 183 s each on 8 vCPUs (AMD EPYC, AMD EPYC 9755, Intel Xeon).", "r²SCAN+rVV10 points of a first look at a cluster (first steps chosen on PET-OMat-S v1.0.0, corrected to them), in the DFT code, 6 runs (54 atoms): 68 to 265 s each on 8 vCPUs (AMD EPYC, AMD EPYC 9755, Intel Xeon).", "r²SCAN+rVV10 points of a first look at a cluster (first steps chosen on PET-MAD-S v1.6.0, corrected to them), in the DFT code, 6 runs (54 atoms): 67 to 337 s each on 8 vCPUs (AMD EPYC, Intel Xeon).", "r²SCAN+rVV10 points that relax a cluster, in the DFT code, 4 runs (54 atoms): 69 to 281 s each on 8 vCPUs (AMD EPYC, Intel Xeon).", "r²SCAN+rVV10 points that relax a cluster (first steps chosen on PET-MAD-S v1.6.0, corrected to them), in the DFT code, 4 runs (54 atoms): 74 to 1,176 s each on 8 vCPUs (AMD EPYC, Intel Xeon).", "r²SCAN+rVV10 points that relax a cluster, with the search for lower states, in the DFT code (54 atoms): 390 s on 16 vCPUs (Intel Xeon 6975P-C).", "r²SCAN+rVV10 points that relax a cluster, with the search for lower states (first steps chosen on PET-MAD-S v1.6.0, corrected to them), in the DFT code (54 atoms): 396 s on 16 vCPUs (AMD EPYC).", "PBEsol points that relax a cluster, with the search for lower states, in the DFT code (54 atoms): 184 s on 16 vCPUs (AMD EPYC).", "rev-vdW-DF2 points that relax a cluster, with the search for lower states, in the DFT code (54 atoms): 363 s on 16 vCPUs (Intel Xeon).", "HSE06+D3(BJ) single point of a cluster on its slab, with the search for lower states, in the DFT code, 2 runs (54 atoms): 1,737 to 3,024 s each on 32 vCPUs (AMD EPYC, AMD EPYC 9755).", "r²SCAN+rVV10 single points of a cluster lifted off its slab, with the search for lower states, in the DFT code, 2 runs (4 atoms): 425 to 520 s each on 8 vCPUs (AMD EPYC 9755, Intel Xeon).", "PBEsol points that relax a cluster, with the search for lower states (first steps chosen on PET-MAD-S v1.6.0, corrected to them), in the DFT code (54 atoms): 191 s on 16 vCPUs (Intel Xeon).", "rev-vdW-DF2 points that relax a cluster, with the search for lower states (first steps chosen on PET-MAD-S v1.6.0, corrected to them), in the DFT code (54 atoms): 252 s on 16 vCPUs (AMD EPYC 9755)."]}